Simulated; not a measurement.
{"series": "The clean faces of Rh2Si in Pnma (62)", "what_changes": "the face and its ending", "about": "These values are gathered from the members' own records, and the series may have further members that aren't given here. A pair of members is compared in the methods that have both. The methods disagree on it if two put it in opposite orders, each by more than any stated margin, and it's otherwise too close to tell if one is within that margin. Signs are counted likewise. A percentage is null where the mean size is within the margin. Agreement between methods doesn't show that they're right.", "quantities": [{"quantity": "the surface energy, in J/m²", "methods_and_checks": ["Plane-wave PAW DFT, with no Hubbard U or spin–orbit coupling. rev-vdW-DF2 made the structures, and the other functionals are single points on those. Each energy had a search for lower electronic states, and is extrapolated to no smearing. optB88-vdW is close kin to rev-vdW-DF2, so their agreement shows little, and RPBE has no dispersion, which leaves layered and molecular crystals strained or unbound. Each slab is at least 12 Å thick, with the same ending on both sides and its middle held, and was shaken and relaxed in the face's smallest cell, so no larger reconstruction was searched. optB88-vdW and RPBE have spin on a slab only where rev-vdW-DF2 found a moment. Only up to nine faces with the smallest cells were tried, and none whose two sides can't be alike. Surface energies are at the middle of the range of chemical potentials, whose limits are where the film lies beside its neighbours among the solids that were calculated, by each functional's static energies. The indices are those of a cell with sides of 5.451, 3.947 and 7.409 Å. These surface energies and work functions haven't been checked against measurements."], "members": [{"member": "(100), ending 1, whose outer planes as cut, with their depths in Å, are Rh 0.0; Si 0.3; Si 0.7; Rh 1.0", "rev-vdW-DF2": 2.11, "r²SCAN+rVV10": 2.33, "optB88-vdW": 1.95, "RPBE": 1.63}, {"member": "(111), ending 2, whose outer planes as cut, with their depths in Å, are Rh 0.0; Si 0.6; Si 0.8; Rh 0.9", "rev-vdW-DF2": 2.2, "r²SCAN+rVV10": 2.41, "optB88-vdW": 2.04, "RPBE": 1.74}, {"member": "(102), ending 9, whose outer planes as cut, with their depths in Å, are Si 0.0; Si2 0.2; Si 0.4; Rh 0.6", "rev-vdW-DF2": 2.21, "r²SCAN+rVV10": 2.45, "optB88-vdW": 2.04, "RPBE": 1.87}, {"member": "(102), ending 8, whose outer planes as cut, with their depths in Å, are Rh 0.0; Si 0.2; Si2 0.4; Si 0.6", "rev-vdW-DF2": 2.22, "r²SCAN+rVV10": 2.49, "optB88-vdW": 2.04, "RPBE": 1.8}, {"member": "(100), ending 2, whose outer planes as cut, with their depths in Å, are Si 0.0; Si 0.3; Rh 0.7; Rh 1.4", "rev-vdW-DF2": 2.23, "r²SCAN+rVV10": 2.48, "optB88-vdW": 2.05, "RPBE": 1.84}, {"member": "(102), ending 7, whose outer planes as cut, with their depths in Å, are Rh 0.0; Rh 0.5; Si 0.7; Si 0.9", "rev-vdW-DF2": 2.23, "r²SCAN+rVV10": 2.48, "optB88-vdW": 2.05, "RPBE": 1.76}, {"member": "(101), ending 1, whose outer planes as cut, with their depths in Å, are Si 0.0; Rh 0.2; Rh 0.5; Rh 0.7", "rev-vdW-DF2": 2.24, "r²SCAN+rVV10": 2.49, "optB88-vdW": 2.05, "RPBE": 1.72}, {"member": "(011), ending 4, whose outer planes as cut, with their depths in Å, are Rh2 0.0; Si2 0.1; Si2 1.1; Rh2 1.3", "rev-vdW-DF2": 2.26, "r²SCAN+rVV10": 2.5, "optB88-vdW": 2.07, "RPBE": 1.78}, {"member": "(102), ending 6, whose outer planes as cut, with their depths in Å, are Rh 0.0; Rh 0.4; Rh 0.9; Si 1.1", "rev-vdW-DF2": 2.26, "r²SCAN+rVV10": 2.49, "optB88-vdW": 2.08, "RPBE": 1.73}, {"member": "(110), ending 5, whose outer planes as cut, with their depths in Å, are Si 0.0; Si 0.2; Rh 0.4; Rh 0.8", "rev-vdW-DF2": 2.27, "r²SCAN+rVV10": 2.51, "optB88-vdW": 2.09, "RPBE": 1.81}, {"member": "(111), ending 3, whose outer planes as cut, with their depths in Å, are Si 0.0; Si 0.2; Rh 0.3; Rh 0.5", "rev-vdW-DF2": 2.27, "r²SCAN+rVV10": 2.5, "optB88-vdW": 2.1, "RPBE": 1.85}, {"member": "(010), whose outer planes as cut, with their depths in Å, are Rh4Si2 0.0; Rh4Si2 2.0; Rh4Si2 3.9; Rh4Si2 5.9", "rev-vdW-DF2": 2.3, "r²SCAN+rVV10": 2.55, "optB88-vdW": 2.12, "RPBE": 1.76}, {"member": "(101), ending 5, whose outer planes as cut, with their depths in Å, are Si 0.0; Si 1.0; Rh 1.3; Rh 1.5", "rev-vdW-DF2": 2.31, "r²SCAN+rVV10": 2.58, "optB88-vdW": 2.13, "RPBE": 1.91}, {"member": "(012), ending 3, whose outer planes as cut, with their depths in Å, are Si 0.0; Si 0.2; Rh 0.4; Rh 0.5", "rev-vdW-DF2": 2.31, "r²SCAN+rVV10": 2.56, "optB88-vdW": 2.13, "RPBE": 1.84}, {"member": "(111), ending 1, whose outer planes as cut, with their depths in Å, are Rh 0.0; Rh 0.2; Si 0.8; Si 1.0", "rev-vdW-DF2": 2.33, "r²SCAN+rVV10": 2.55, "optB88-vdW": 2.15, "RPBE": 1.81}, {"member": "(001), ending 4, whose outer planes as cut, with their depths in Å, are Si 0.0; Rh 0.3; Rh 1.3; Si 1.6", "rev-vdW-DF2": 2.34, "r²SCAN+rVV10": 2.59, "optB88-vdW": 2.17, "RPBE": 1.9}, {"member": "(110), ending 6, whose outer planes as cut, with their depths in Å, are Si 0.0; Rh 0.2; Rh 0.6; Rh 0.8", "rev-vdW-DF2": 2.34, "r²SCAN+rVV10": 2.57, "optB88-vdW": 2.16, "RPBE": 1.79}, {"member": "(102), ending 10, whose outer planes as cut, with their depths in Å, are Si 0.0; Si 0.1; Si 0.2; Rh 0.4", "rev-vdW-DF2": 2.34, "r²SCAN+rVV10": 2.59, "optB88-vdW": 2.16, "RPBE": 1.9}, {"member": "(110), ending 4, whose outer planes as cut, with their depths in Å, are Rh 0.0; Si 0.2; Si 0.4; Rh 0.6", "rev-vdW-DF2": 2.35, "r²SCAN+rVV10": 2.57, "optB88-vdW": 2.17, "RPBE": 1.84}, {"member": "(101), ending 10, whose outer planes as cut, with their depths in Å, are Si 0.0; Rh 0.4; Rh 1.2; Si 1.5", "rev-vdW-DF2": 2.37, "r²SCAN+rVV10": 2.61, "optB88-vdW": 2.18, "RPBE": 1.89}, {"member": "(012), ending 2, whose outer planes as cut, with their depths in Å, are Rh 0.0; Rh 0.1; Si 0.3; Si 0.5", "rev-vdW-DF2": 2.37, "r²SCAN+rVV10": 2.6, "optB88-vdW": 2.2, "RPBE": 1.82}, {"member": "(012), ending 4, whose outer planes as cut, with their depths in Å, are Si 0.0; Rh 0.2; Rh 0.3; Rh2 0.9", "rev-vdW-DF2": 2.37, "r²SCAN+rVV10": 2.62, "optB88-vdW": 2.2, "RPBE": 1.84}, {"member": "(011), ending 5, whose outer planes as cut, with their depths in Å, are Si2 0.0; Si2 1.0; Rh2 1.1; Rh2 2.1", "rev-vdW-DF2": 2.38, "r²SCAN+rVV10": 2.66, "optB88-vdW": 2.17, "RPBE": 2.04}, {"member": "(110), ending 3, whose outer planes as cut, with their depths in Å, are Rh 0.0; Rh 0.4; Si 0.6; Si 0.8", "rev-vdW-DF2": 2.38, "r²SCAN+rVV10": 2.62, "optB88-vdW": 2.2, "RPBE": 1.83}, {"member": "(111), ending 6, whose outer planes as cut, with their depths in Å, are Rh 0.0; Si 0.1; Si 0.3; Rh 0.9", "rev-vdW-DF2": 2.38, "r²SCAN+rVV10": 2.61, "optB88-vdW": 2.21, "RPBE": 1.85}, {"member": "(001), ending 3, whose outer planes as cut, with their depths in Å, are Rh 0.0; Si 0.7; Rh 0.9; Rh 2.0", "rev-vdW-DF2": 2.39, "r²SCAN+rVV10": 2.61, "optB88-vdW": 2.21, "RPBE": 1.84}, {"member": "(001), ending 6, whose outer planes as cut, with their depths in Å, are Rh 0.0; Si 0.3; Rh 0.9; Rh 1.7", "rev-vdW-DF2": 2.39, "r²SCAN+rVV10": 2.65, "optB88-vdW": 2.2, "RPBE": 1.85}, {"member": "(101), ending 6, whose outer planes as cut, with their depths in Å, are Si 0.0; Rh 0.2; Rh 0.5; Rh 0.7", "rev-vdW-DF2": 2.39, "r²SCAN+rVV10": 2.62, "optB88-vdW": 2.23, "RPBE": 1.88}, {"member": "(111), ending 7, whose outer planes as cut, with their depths in Å, are Si 0.0; Si 0.2; Rh 0.8; Rh 1.0", "rev-vdW-DF2": 2.41, "r²SCAN+rVV10": 2.64, "optB88-vdW": 2.22, "RPBE": 1.92}, {"member": "(100), ending 6, whose outer planes as cut, with their depths in Å, are Rh 0.0; Rh 0.7; Si 1.1; Si 1.4", "rev-vdW-DF2": 2.47, "r²SCAN+rVV10": 2.72, "optB88-vdW": 2.29, "RPBE": 1.9}, {"member": "(101), ending 9, whose outer planes as cut, with their depths in Å, are Rh 0.0; Si 0.2; Rh 0.6; Rh 1.4", "rev-vdW-DF2": 2.47, "r²SCAN+rVV10": 2.71, "optB88-vdW": 2.27, "RPBE": 1.89}, {"member": "(011), ending 6, whose outer planes as cut, with their depths in Å, are Si2 0.0; Rh2 0.1; Rh2 1.1; Rh2 1.4", "rev-vdW-DF2": 2.48, "r²SCAN+rVV10": 2.74, "optB88-vdW": 2.29, "RPBE": 1.97}, {"member": "(111), ending 4, whose outer planes as cut, with their depths in Å, are Si 0.0; Rh 0.1; Rh 0.3; Si 0.4", "rev-vdW-DF2": 2.49, "r²SCAN+rVV10": 2.73, "optB88-vdW": 2.33, "RPBE": 2.01}, {"member": "(111), ending 11, whose outer planes as cut, with their depths in Å, are Rh 0.0; Rh 0.1; Rh 0.3; Rh 0.5", "rev-vdW-DF2": 2.49, "r²SCAN+rVV10": 2.71, "optB88-vdW": 2.3, "RPBE": 1.89}, {"member": "(101), ending 12, whose outer planes as cut, with their depths in Å, are Rh 0.0; Si 0.4; Rh 0.6; Rh 0.8", "rev-vdW-DF2": 2.5, "r²SCAN+rVV10": 2.74, "optB88-vdW": 2.34, "RPBE": 1.97}, {"member": "(101), ending 4, whose outer planes as cut, with their depths in Å, are Rh 0.0; Si 0.2; Si 1.3; Rh 1.5", "rev-vdW-DF2": 2.51, "r²SCAN+rVV10": 2.77, "optB88-vdW": 2.32, "RPBE": 2.0}, {"member": "(011), ending 3, whose outer planes as cut, with their depths in Å, are Rh2 0.0; Rh2 0.9; Si2 1.1; Si2 2.1", "rev-vdW-DF2": 2.53, "r²SCAN+rVV10": 2.75, "optB88-vdW": 2.34, "RPBE": 1.96}, {"member": "(100), ending 3, whose outer planes as cut, with their depths in Å, are Si 0.0; Rh 0.3; Rh 1.1; Rh 1.3", "rev-vdW-DF2": 2.56, "r²SCAN+rVV10": 2.81, "optB88-vdW": 2.37, "RPBE": 2.03}, {"member": "(101), ending 3, whose outer planes as cut, with their depths in Å, are Rh 0.0; Rh 0.2; Si 0.5; Si 1.5", "rev-vdW-DF2": 2.56, "r²SCAN+rVV10": 2.8, "optB88-vdW": 2.36, "RPBE": 1.97}, {"member": "(111), ending 5, whose outer planes as cut, with their depths in Å, are Rh 0.0; Rh 0.2; Si 0.3; Si 0.5", "rev-vdW-DF2": 2.56, "r²SCAN+rVV10": 2.78, "optB88-vdW": 2.38, "RPBE": 2.0}, {"member": "(001), ending 1, whose outer planes as cut, with their depths in Å, are Si 0.0; Rh 0.7; Rh 1.5; Si 2.1", "rev-vdW-DF2": 2.58, "r²SCAN+rVV10": 2.88, "optB88-vdW": 2.39, "RPBE": 2.11}, {"member": "(102), ending 5, whose outer planes as cut, with their depths in Å, are Rh 0.0; Rh 0.1; Rh 0.3; Rh 0.7", "rev-vdW-DF2": 2.58, "r²SCAN+rVV10": 2.83, "optB88-vdW": 2.4, "RPBE": 1.98}, {"member": "(101), ending 11, whose outer planes as cut, with their depths in Å, are Rh 0.0; Rh 0.8; Si 1.2; Rh 1.4", "rev-vdW-DF2": 2.61, "r²SCAN+rVV10": 2.85, "optB88-vdW": 2.44, "RPBE": 2.02}, {"member": "(110), ending 2, whose outer planes as cut, with their depths in Å, are Rh 0.0; Rh 0.2; Rh 0.6; Si 0.8", "rev-vdW-DF2": 2.63, "r²SCAN+rVV10": 2.88, "optB88-vdW": 2.45, "RPBE": 2.05}, {"member": "(100), ending 5, whose outer planes as cut, with their depths in Å, are Rh 0.0; Rh 0.3; Rh 1.0; Si 1.3", "rev-vdW-DF2": 2.68, "r²SCAN+rVV10": 2.89, "optB88-vdW": 2.51, "RPBE": 2.09}, {"member": "(012), ending 1, whose outer planes as cut, with their depths in Å, are Rh 0.0; Rh 0.1; Rh 0.7; Rh 0.8", "rev-vdW-DF2": 2.68, "r²SCAN+rVV10": 2.93, "optB88-vdW": 2.5, "RPBE": 2.08}, {"member": "(111), ending 10, whose outer planes as cut, with their depths in Å, are Rh 0.0; Rh 0.2; Rh 0.3; Rh 0.5", "rev-vdW-DF2": 2.69, "r²SCAN+rVV10": 2.93, "optB88-vdW": 2.51, "RPBE": 2.08}, {"member": "(111), ending 8, whose outer planes as cut, with their depths in Å, are Si 0.0; Rh 0.6; Rh 0.8; Rh 1.0", "rev-vdW-DF2": 2.7, "r²SCAN+rVV10": 2.95, "optB88-vdW": 2.51, "RPBE": 2.13}, {"member": "(110), ending 1, whose outer planes as cut, with their depths in Å, are Rh 0.0; Rh 0.4; Rh 0.6; Rh 1.0", "rev-vdW-DF2": 2.72, "r²SCAN+rVV10": 2.96, "optB88-vdW": 2.54, "RPBE": 2.1}, {"member": "(101), ending 2, whose outer planes as cut, with their depths in Å, are Rh 0.0; Rh 0.2; Rh 0.4; Si 0.7", "rev-vdW-DF2": 2.74, "r²SCAN+rVV10": 2.98, "optB88-vdW": 2.52, "RPBE": 2.11}, {"member": "(101), ending 8, whose outer planes as cut, with their depths in Å, are Rh 0.0; Rh 0.2; Si 0.5; Rh 0.8", "rev-vdW-DF2": 2.75, "r²SCAN+rVV10": 3.01, "optB88-vdW": 2.57, "RPBE": 2.18}, {"member": "(102), ending 4, whose outer planes as cut, with their depths in Å, are Rh 0.0; Rh 0.2; Rh 0.3; Rh 0.5", "rev-vdW-DF2": 2.76, "r²SCAN+rVV10": 3.01, "optB88-vdW": 2.59, "RPBE": 2.16}, {"member": "(102), ending 1, whose outer planes as cut, with their depths in Å, are Si 0.0; Rh 0.2; Rh 0.7; Rh 1.1", "rev-vdW-DF2": 2.77, "r²SCAN+rVV10": 3.02, "optB88-vdW": 2.6, "RPBE": 2.17}, {"member": "(011), ending 2, whose outer planes as cut, with their depths in Å, are Rh2 0.0; Rh2 0.4; Rh2 1.3; Si2 1.4", "rev-vdW-DF2": 2.78, "r²SCAN+rVV10": 3.03, "optB88-vdW": 2.62, "RPBE": 2.19}, {"member": "(111), ending 9, whose outer planes as cut, with their depths in Å, are Rh 0.0; Rh 0.2; Rh 0.4; Rh 0.5", "rev-vdW-DF2": 2.84, "r²SCAN+rVV10": 3.09, "optB88-vdW": 2.67, "RPBE": 2.21}, {"member": "(001), ending 5, whose outer planes as cut, with their depths in Å, are Rh 0.0; Rh 1.0; Si 1.3; Rh 2.0", "rev-vdW-DF2": 2.86, "r²SCAN+rVV10": 3.13, "optB88-vdW": 2.67, "RPBE": 2.24}, {"member": "(102), ending 3, whose outer planes as cut, with their depths in Å, are Rh 0.0; Rh 0.4; Rh 0.6; Rh 0.7", "rev-vdW-DF2": 2.9, "r²SCAN+rVV10": 3.16, "optB88-vdW": 2.72, "RPBE": 2.27}, {"member": "(101), ending 7, whose outer planes as cut, with their depths in Å, are Rh 0.0; Rh 0.2; Rh 0.4; Si 0.7", "rev-vdW-DF2": 2.92, "r²SCAN+rVV10": 3.19, "optB88-vdW": 2.75, "RPBE": 2.31}, {"member": "(001), ending 2, whose outer planes as cut, with their depths in Å, are Rh 0.0; Rh 0.8; Si 1.5; Rh 1.7", "rev-vdW-DF2": 2.96, "r²SCAN+rVV10": 3.24, "optB88-vdW": 2.78, "RPBE": 2.34}, {"member": "(100), ending 4, whose outer planes as cut, with their depths in Å, are Rh 0.0; Rh 0.7; Rh 1.0; Rh 1.7", "rev-vdW-DF2": 3.04, "r²SCAN+rVV10": 3.29, "optB88-vdW": 2.85, "RPBE": 2.38}, {"member": "(102), ending 2, whose outer planes as cut, with their depths in Å, are Rh 0.0; Rh 0.5; Rh 0.9; Rh 1.1", "rev-vdW-DF2": 3.14, "r²SCAN+rVV10": 3.41, "optB88-vdW": 2.95, "RPBE": 2.48}, {"member": "(011), ending 1, whose outer planes as cut, with their depths in Å, are Rh2 0.0; Rh2 0.9; Rh2 1.3; Rh2 2.2", "rev-vdW-DF2": 3.28, "r²SCAN+rVV10": 3.57, "optB88-vdW": 3.09, "RPBE": 2.6}], "agreement": {"margin": 0.03, "all methods": {"on_each_member's_sign": {"agree": 62, "disagree": 0}, "on_each_pair's_order": {"agree": 1525, "disagree": 54, "too_close_to_tell": 312}}, "r²SCAN+rVV10 against rev-vdW-DF2": {"on_each_member's_sign": {"agree": 62, "disagree": 0}, "on_each_pair's_order": {"agree": 1687, "disagree": 0, "too_close_to_tell": 204}, "mean_difference": 0.246, "mean_absolute_difference_as_percent_of_the_mean_size": 9.8, "mean_absolute_difference_in_changes_between_members_as_percent_of_their_mean_size": 7.3}, "optB88-vdW against rev-vdW-DF2": {"on_each_member's_sign": {"agree": 62, "disagree": 0}, "on_each_pair's_order": {"agree": 1697, "disagree": 0, "too_close_to_tell": 194}, "mean_difference": -0.18, "mean_absolute_difference_as_percent_of_the_mean_size": 7.2, "mean_absolute_difference_in_changes_between_members_as_percent_of_their_mean_size": 4.5}, "RPBE against rev-vdW-DF2": {"on_each_member's_sign": {"agree": 62, "disagree": 0}, "on_each_pair's_order": {"agree": 1542, "disagree": 42, "too_close_to_tell": 307}, "mean_difference": -0.537, "mean_absolute_difference_as_percent_of_the_mean_size": 21.3, "mean_absolute_difference_in_changes_between_members_as_percent_of_their_mean_size": 30.8}}}]}